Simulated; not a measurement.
{"reaction": "Ru(CH2CHCH2)2(cod) + Zn(C2H5)2 → Ru(CH2CHCH2)(C2H5)(cod) + Zn(CH2CHCH2)(C2H5)", "what": "Exchange of ligands in the gas: CH2CHCH2 on Ru changes places with C2H5 on the Zn of Zn(C2H5)2.", "abbreviations": {"cod": "1,5-cyclooctadiene, C8H12", "CH2CHCH2": "allyl"}, "about": "One reaction of two uncharged molecules in the gas. The first is a precursor for atomic layer or chemical vapour deposition, a fragment of one or the product of its earlier exchanges, and the other a co-reactant, etchant, by-product or radical that it may meet. Such reactions run where doses overlap, and are only analogues of those on a surface. The reaction was listed by rule, so the same pair may react faster in another way, and its molecules may never have been made. Each is taken as a monomer, though some, such as BH3 and many of Al's, dimerise. Formulas show which atoms are joined, and no multiple bonds.", "method": {"program": "PySCF 2.15.1, in Gaussian basis sets with density fitting. Elements beyond Kr have scalar-relativistic core potentials, and lighter ones no relativity.", "search": "The learned potential OrbMol-v2 searched each molecule's shapes, conformers and spins. It sought the path from random guesses with the bonds half made, and by drawing the free molecules together, and followed each saddle down on both sides. Isomers of one complex are taken to interconvert freely.", "structures": "The lowest few forms of each molecule and the lowest path's saddles were relaxed in ωB97X-D3(BJ), in def2-TZVP with def2-SVP on C and H. So were that path's intermediates, and the reactants' complex and the deepest one where the potential binds them by over 34 kJ/mol, in one whole spin. That functional also gave the harmonic vibrations (by finite differences), the dipoles, the Mayer bond orders and the Hirshfeld charges, whose free atoms are spherical, spin-restricted Hartree–Fock ones.", "energies": "Single points on those structures in def2-TZVPD, with no counterpoise correction. ωB97M-V is the main method, and each molecule has the spin that is lowest in it. Open shells are unrestricted, and so is a singlet saddle, pair's complex or molecule with a partly filled d shell, where ωB97X-D3(BJ) finds that lower. Those states were tested for stability only in that functional, from which the others start. The d⁰ molecules of Cr, Ru and Os were tested too, unless a doubt says otherwise, but are taken as open shells only where all four functionals prefer that by 8 kJ/mol or more, since exact exchange favours it. Other singlet molecules are restricted and untested. r²SCAN has no exact exchange, and usually puts barriers too low. Spin–orbit coupling is left out, but for the levels of free O, OH and halogen atoms, which are from separate first-order PBE0 runs in our DFT code.", "thermal_terms": "Ideal gases at 1 bar, of rigid rotors with unscaled harmonic vibrations, each in one conformer. The entropy of modes under about 100 cm⁻¹ is damped by Grimme's formula. All the methods share these terms.", "rates": "Transition-state theory from the free reactants over each saddle, with Eckart's tunnelling. That is in series with their meeting, as hard spheres 5 Å across, and with the products' parting, by detailed balance with such a meeting (or for a single product, with its falling apart at kT/h). They're forward rates, in the limit of high pressure, with any complex in a steady state. An error of 10 kJ/mol changes one eightfold at 300 °C. The shared entropies' error can be tenfold too, and isn't in the spread."}, "known_errors": ["Against measurements on small molecules, ωB97M-V missed three of our five marks. Its reaction enthalpies are off by 7 kJ/mol on average (8%) in 27 cases with no transition metal, which passed, and by 20 (24%) in 14 with one, which missed. Its 16 rates of abstraction are off threefold on average, which passed. Its 12 other rates are off twentyfold, and their changes between like cases by 106%, which missed. The worst are its only two of transition metals: Ti(NMe2)4 with NH3 is ten million times too slow, for no known reason, and Fe(CO)4 with H2, which changes spin, 20,000 times too fast. Its 20 activation energies are off by 7 kJ/mol (42%), which missed. In that order CCSD(T), which lacks that Ti case, is off by 6%, 16%, elevenfold, eightfold and 21%. Four more cases have no calculated rate. Nearly all the rates are of silanes and germanes, and none is of Mo, W, Ru, Rh or Ir, nor of an exchange between centres, a silylation, an addition to an oxo or a transfer of O.", "In 47 random cases with a rate, most of them small, a separate search from other random starts gave one over ten times higher in 1 (2%), by 300,000 times, and over ten times lower in 2.", "DFT refines only the potential's lowest saddle for a stage, unless that fails. "], "molecules": {"Ru(CH2CHCH2)2(cod)": {"spin": "singlet", "reacting_bonds": ["Ru–C 2.17 Å, order 0.49; summed over that group's 3 donor atoms, 1.85"], "charges_e": ["Ru +0.40"], "dipole_D": 0.11, "symmetry_number": 2}, "Zn(C2H5)2": {"spin": "singlet", "reacting_bonds": ["Zn–C 1.96 Å, order 0.97"], "charges_e": ["Zn +0.48"], "dipole_D": 0.13, "symmetry_number": 2}, "Ru(CH2CHCH2)(C2H5)(cod)": {"spin": "singlet", "reacting_bonds": ["Ru–C 2.09 Å, order 0.88"], "charges_e": ["Ru +0.40"], "dipole_D": 1.33, "symmetry_number": 1}, "Zn(CH2CHCH2)(C2H5)": {"spin": "singlet", "reacting_bonds": ["Zn–C 1.96 Å, order 0.91; summed over that group's 3 donor atoms, 1.02"], "charges_e": ["Zn +0.49"], "dipole_D": 0.84, "symmetry_number": 1}}, "reaction_enthalpy_at_298_K_kJ_mol": {"ωB97M-V": 80.7, "PW6B95-D3(BJ)": 81.3, "PBE0-D3(BJ)": 76.5, "r²SCAN-D4": 76.5, "range": "4.8 kJ/mol, 6% of their mean size", "signs": "agree"}, "of_which_zero_point_kJ_mol": -6.3, "reaction_entropy_at_298_K_J_mol_K": 23.8, "ωB97M-V_reaction_free_energy_at_1_bar_kJ_mol": {"100 °C": 72.0, "200 °C": 70.0, "300 °C": 68.1, "400 °C": 66.1}, "paths": [{"whole_spin": "singlet", "tries": 248, "path": "The lowest found. A lower one may exist.", "stages": [{"saddle_between": "the reactants' complex and an intermediate with both the old and the new bonds, by descents in DFT", "imaginary_mode_cm-1": "48i", "enthalpy_over_the_free_reactants_at_298_K_kJ_mol": {"ωB97M-V": 98.8, "PW6B95-D3(BJ)": 95.0, "PBE0-D3(BJ)": 95.1, "r²SCAN-D4": 88.8, "range": "10.0 kJ/mol, 11% of their mean size", "signs": "agree"}, "of_which_zero_point_kJ_mol": -3.0, "entropy_at_298_K_J_mol_K": -180.6, "parting": ["Ru–C 2.20 Å, order 0.47; summed over that group's 3 donor atoms, 1.70", "Zn–C 1.95 Å, order 0.94"], "forming": ["Ru–C 3.27 Å, order 0.05", "Zn–C 3.16 Å, order 0.05"], "charge_on_the_first_reactants_atoms_e": -0.02, "structure_Å": "Ru 0.00 0.00 0.00; C -1.54 -1.57 -0.54; H -1.03 -2.28 -1.20; H -2.19 -2.06 0.19; C -1.93 -0.30 -1.02; H -2.72 0.24 -0.48; C -1.12 0.45 -1.89; H -1.40 1.49 -2.09; H -0.54 -0.04 -2.68; C 0.43 2.11 0.00; H 0.55 2.50 -1.02; H 1.34 2.33 0.57; C -0.74 2.74 0.66; H -0.76 2.70 1.76; C -1.78 3.34 0.05; H -1.82 3.44 -1.04; H -2.60 3.77 0.62; C 1.41 -0.07 1.59; H 1.08 0.63 2.37; C 0.72 -1.31 1.54; H -0.02 -1.48 2.32; C 1.31 -2.58 0.97; H 2.06 -3.01 1.67; H 0.50 -3.32 0.90; C 1.92 -2.37 -0.42; H 3.00 -2.18 -0.35; H 1.81 -3.28 -1.02; C 1.27 -1.20 -1.16; H 0.76 -1.49 -2.09; C 1.78 0.12 -1.13; H 1.64 0.73 -2.02; C 3.01 0.50 -0.31; H 3.91 0.06 -0.77; H 3.14 1.59 -0.38; C 2.87 0.08 1.16; H 3.40 -0.86 1.35; H 3.36 0.83 1.81; Zn -2.44 -1.61 2.49; C -2.93 -3.50 2.61; H -3.90 -3.63 2.08; H -3.15 -3.72 3.67; C -1.91 -4.50 2.06; H -1.70 -4.34 0.99; H -0.94 -4.43 2.59; H -2.26 -5.55 2.16; C -2.07 0.31 2.51; H -1.48 0.57 1.60; H -1.38 0.53 3.35; C -3.29 1.24 2.58; H -3.93 1.13 1.69; H -3.01 2.31 2.63; H -3.91 1.02 3.46"}, {"saddle_between": "an intermediate with both the old and the new bonds and the products' complex, by descents on the potential, whose saddle is like this one", "imaginary_mode_cm-1": "58i", "enthalpy_over_the_free_reactants_at_298_K_kJ_mol": {"ωB97M-V": 72.5, "PW6B95-D3(BJ)": 70.1, "PBE0-D3(BJ)": 74.7, "r²SCAN-D4": 74.3, "range": "4.6 kJ/mol, 6% of their mean size", "signs": "agree"}, "of_which_zero_point_kJ_mol": 3.6, "entropy_at_298_K_J_mol_K": -201.0, "parting": ["Ru–C 2.41 Å, order 0.42", "Zn–C 2.45 Å, order 0.21"], "forming": ["Ru–C 2.22 Å, order 0.73", "Zn–C 2.14 Å, order 0.50; summed over that group's 3 donor atoms, 0.68"], "other_bonds_between_the_two": ["C–Zn 2.33 Å, order 0.25"], "charge_on_the_first_reactants_atoms_e": 0.02, "structure_Å": "Ru 0.00 0.00 0.00; C -0.52 -1.54 1.45; H 0.20 -1.54 2.28; H -0.76 -2.54 1.07; C -1.56 -0.57 1.43; H -2.51 -0.81 0.97; C -1.27 0.77 1.69; H -2.05 1.51 1.49; H -0.55 1.07 2.46; C -2.68 2.49 -2.52; H -3.74 2.42 -2.77; H -2.01 2.89 -3.29; C -2.21 2.11 -1.32; H -2.93 1.71 -0.60; C -0.79 2.11 -0.87; H -0.72 2.53 0.13; H -0.20 2.80 -1.50; C 1.41 -1.53 -0.47; H 0.90 -2.42 -0.85; C 1.61 -0.50 -1.44; H 1.34 -0.83 -2.45; C 2.81 0.45 -1.40; H 3.70 -0.10 -1.06; H 3.04 0.77 -2.43; C 2.55 1.69 -0.54; H 2.12 2.48 -1.17; H 3.51 2.11 -0.16; C 1.60 1.46 0.62; H 1.09 2.35 0.98; C 1.69 0.38 1.49; H 1.22 0.50 2.47; C 2.80 -0.65 1.45; H 3.04 -0.97 2.48; H 3.72 -0.18 1.07; C 2.42 -1.87 0.60; H 1.99 -2.65 1.25; H 3.32 -2.33 0.13; Zn -0.08 0.79 -2.40; C 0.19 1.17 -4.32; H 0.13 2.26 -4.49; H 1.22 0.88 -4.61; C -0.82 0.45 -5.23; H -0.75 -0.65 -5.12; H -0.67 0.67 -6.30; H -1.86 0.73 -4.98; C -1.32 -1.08 -1.43; H -1.25 -0.77 -2.50; H -0.87 -2.08 -1.48; C -2.83 -1.28 -1.25; H -3.06 -1.99 -0.44; H -3.37 -0.34 -1.05; H -3.28 -1.71 -2.17"}], "lowest_complexes_found": [{"what": "an intermediate with both the old and the new bonds", "enthalpy_over_the_free_reactants_at_298_K_kJ_mol": {"ωB97M-V": 52.9, "PW6B95-D3(BJ)": 48.8, "PBE0-D3(BJ)": 57.5, "r²SCAN-D4": 57.6, "range": "8.8 kJ/mol, 16% of their mean size", "signs": "agree"}, "entropy_at_298_K_J_mol_K": -187.0, "parting": ["Ru–C 2.43 Å, order 0.41", "Zn–C 2.36 Å, order 0.20"], "forming": ["Ru–C 2.22 Å, order 0.72", "Zn–C 2.14 Å, order 0.50; summed over that group's 3 donor atoms, 0.66"], "other_bonds_between_the_two": ["Ru–Zn 2.51 Å, order 0.12", "C–Zn 2.40 Å, order 0.18"], "charge_on_the_first_reactants_atoms_e": 0.02}]}], "rates": {"°C": [100, 200, 300, 400], "log10_rate_constant_cm3_per_molecule_and_s": {"ωB97M-V": [-29.8, -26.9, -25.0, -23.6], "PW6B95-D3(BJ)": [-29.3, -26.5, -24.6, -23.3], "PBE0-D3(BJ)": [-29.3, -26.5, -24.7, -23.4], "r²SCAN-D4": [-28.5, -25.9, -24.2, -23.0], "range": [1.3, 1.0, 0.8, 0.6]}, "ωB97M-V_log10_chance_per_collision": [-20.2, -17.3, -15.4, -14.1], "ωB97M-V_limited_at_300_°C_by": "a saddle", "ωB97M-V_tunnelling_factor_at_the_highest_saddle": [1.0, 1.0, 1.0, 1.0]}, "run_times": ["search over shapes, conformers and spins, with the learned potential OrbMol-v2, 2 runs (36 to 37 atoms): 225 to 301 s each on 16 vCPUs (AMD EPYC).", "ωB97X-D3(BJ) relaxations and vibrations, and single points in four functionals, in PySCF, 2 runs (36 to 37 atoms): 4,781 to 7,292 s each on 16 vCPUs (AMD EPYC).", "search over shapes, conformers and spins, with the learned potential OrbMol-v2, 2 runs (15 to 16 atoms): 30 to 45 s each on 4 vCPUs (AMD EPYC, Intel Xeon).", "ωB97X-D3(BJ) relaxations and vibrations, and single points in four functionals, in PySCF, 2 runs (15 to 16 atoms): 303 to 542 s each on 8 vCPUs (AMD EPYC).", "search for a reaction's path, with the learned potential OrbMol-v2 (52 atoms): 9,193 s on 16 vCPUs (AMD EPYC).", "a saddle search in PySCF, with no result as it passed its time limit: 60,004 s on 32 vCPUs (AMD EPYC).", "ωB97X-D3(BJ) saddle search and vibrations, and single points in four functionals, in PySCF (52 atoms): 44,251 s on 60 vCPUs (AMD EPYC).", "ωB97X-D3(BJ) saddle search and vibrations, and single points in four functionals, in PySCF (52 atoms): 54,848 s on 32 vCPUs (AMD EPYC).", "ωB97X-D3(BJ) relaxation of a complex, its vibrations, and single points in four functionals, in PySCF (52 atoms): 22,138 s on 32 vCPUs (AMD EPYC).", "search for a reaction's path, with the learned potential OrbMol-v2 (52 atoms): 2,660 s on 32 vCPUs (Intel Xeon)."]}